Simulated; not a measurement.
{"series": "Diffusion of Ta in place of Si, with one Si vacancy, along grain boundaries of TiSi2 (C54)", "what_changes": "the boundary", "about": "These values are gathered from the members' own records, and the series may have further members that aren't given here. A pair of members is compared in the methods that have both. The methods disagree on it if two put it in opposite orders, each by more than any stated margin, and it's otherwise too close to tell if one is within that margin. Signs are counted likewise. A percentage is null where the mean size is within the margin. Agreement between methods doesn't show that they're right.", "quantities": [{"quantity": "migration barrier in the easiest direction, in eV", "methods_and_checks": ["r²SCAN forms and saddles in the DFT code, from a learned potential's search, with the other methods as single points on those structures, scaled to their own lattices. They're at 0 K, with one defect in a small periodic cell. Each migration barrier counts from the lowest state in its own cell, so a boundary that binds the mover can have a higher one than the crystal and still carry more. A migration barrier leaves out the cost of forming the defect. Antisites weren't sought beside a guest, while one of the host's own defects stands for any small group that was found with that atom less or more. Too few measurements could be compared to pass or fail our migration barriers in conducting compounds. The mean error of r²SCAN was 1.56 eV for 3 loosely measured activation energies of guests in films of TiN (205% of their size, with all of ours too high). Such measurements disagree widely, and a film may have open gaps between its grains."]}, {"quantity": "segregation energy of the lowest state, in eV (negative where it's bound)"}, {"quantity": "migration barrier in the easiest direction less the perfect crystal's, in eV", "methods_and_checks": ["r²SCAN forms and saddles in the DFT code, from a learned potential's search, with the other methods as single points on those structures, scaled to their own lattices. They're at 0 K, with one defect in a small periodic cell. Each migration barrier counts from the lowest state in its own cell, so a boundary that binds the mover can have a higher one than the crystal and still carry more. A migration barrier leaves out the cost of forming the defect. Antisites weren't sought beside a guest, while one of the host's own defects stands for any small group that was found with that atom less or more. Too few measurements could be compared to pass or fail our migration barriers in conducting compounds. The mean error of r²SCAN was 1.56 eV for 3 loosely measured activation energies of guests in films of TiN (205% of their size, with all of ours too high). Such measurements disagree widely, and a film may have open gaps between its grains."]}, {"quantity": "activation energy of that mover's dilute flux in the easiest direction less the perfect crystal's, in eV (with the segregation energy counted)", "methods_and_checks": ["r²SCAN forms and saddles in the DFT code, from a learned potential's search, with the other methods as single points on those structures, scaled to their own lattices. They're at 0 K, with one defect in a small periodic cell. Each migration barrier counts from the lowest state in its own cell, so a boundary that binds the mover can have a higher one than the crystal and still carry more. A migration barrier leaves out the cost of forming the defect. Antisites weren't sought beside a guest, while one of the host's own defects stands for any small group that was found with that atom less or more. Too few measurements could be compared to pass or fail our migration barriers in conducting compounds. The mean error of r²SCAN was 1.56 eV for 3 loosely measured activation energies of guests in films of TiN (205% of their size, with all of ours too high). Such measurements disagree widely, and a film may have open gaps between its grains. "]}]}